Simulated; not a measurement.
{"material": "F-43m GaAs(110) on C2/m HgCdO₂(11-1)", "family": "junctions of semiconductors and insulators", "design": {"substrate": "HgCdO2", "film": "GaAs", "fit": 1}, "method": "One abrupt interface between two stoichiometric slabs in vacuum, at 0 K, with the film strained to the substrate. Indices are on the axes of each space group's standard setting. Each crystal was relaxed beforehand in r²SCAN+rVV10 in VASP. The learned potential PET-MAD ranked its faces and endings, and with D3 chose the arrangement, and but for magnetic metals and some other magnets set the film's thinning and inner displacements and each slab's far face, which DFT holds as they are. r²SCAN+rVV10 in our DFT code (PAW, 480 eV, dipole correction) relaxed up to 6 Å on each side of the interface, and the same atoms of each slab alone, for up to three pairs of endings. The values are those of the pair with the highest work of separation less the cost of its two cuts, which is the potential's less what the bare slabs gain in DFT. Band edges are those of the unstrained bulk crystals in HSE06, plus any spin–orbit shift from r²SCAN in VASP, lined up by the atoms' potentials in each slab's middle, and followed to the interface along any field there.", "check_against_measurements": {"summary": "The valence offsets were compared with published measurements on 103 pairs, whatever face was measured, and the conduction offsets on 40, many of them derived from measured gaps. They were 0.91 and 0.93 eV off (root mean square). Half of the valence offsets were within 0.38 eV, but 19 missed by over 1 eV, and the worst by 3.9 eV. Sorted afterwards, those with a face that is said to be made neutral by a partly filled plane, or with a warning of a field, did no better than predicting no change, and those with a gap of over 6 eV were about 1.2 eV off. The work and the dipole are unchecked. About a fifth of the library was added after this comparison: most of its magnets, ordered alloys and semimetals, every crystal of over 24 atoms, and those with Pr, Nd or a noble gas.", "properties": {"valence offset": {"bar": "missed, with a mean error in a change of 0.92 eV, against a bar of 0.35 and 1.76 for predicting no change", "least_change_taken_as_resolved": "0.95 eV"}, "conduction offset": {"bar": "missed, with a mean error in a change of 0.70 eV, against a bar of 0.35 and 1.42 for predicting no change", "least_change_taken_as_resolved": "0.95 eV"}}}, "known_limit": "Our DFT code often warns that a k-mesh, which is shifted off Γ, lacks the crystal's symmetry. For 107 bulk crystals with that warning, the HSE06 gaps were within 0.1 eV of VASP's. Its effect on the slabs is untested.", "warnings": ["Nothing tests how far the two crystals would react in time, or whether this interface could be grown. Other faces, endings or oxygen contents can give very different values."], "caution": "Some of these results are doubtful; see the notes after them.", "substrate": {"formula": "HgCdO2", "space_group": "C2/m", "lattice_lengths_A": [6.019, 3.463, 6.466], "face": "(11-1)", "cells_in_the_ending": 1, "outer_planes_before_relaxing": "O, HgCd at 0.6 Å, O at 1.1 Å, O at 2.8 Å", "on_the_relaxed_bare_face": "each element's outermost atom lies at a depth of 0.0 Å for O, 0.4 Å for Hg and 0.5 Å for Cd", "hse06_gap_eV": 1.85, "r2scan_rvv10_gap_without_spin_orbit_coupling_eV": 0.79, "spin_orbit_coupling_included": true, "bare_ionisation_energy_eV": 6.23, "bare_electron_affinity_eV": 4.38}, "film": {"formula": "GaAs", "space_group": "F-43m", "lattice_lengths_A": [5.65, 5.65, 5.65], "face": "(110)", "cells_in_the_ending": 1, "outer_planes_before_relaxing": "GaAs, GaAs at 2.0 Å", "on_the_relaxed_bare_face": "each element's outermost atom lies at a depth of 0.0 Å for As and 0.7 Å for Ga", "note": "The lattice lengths are the unstrained crystal's, and the bare levels the strained film's.", "hse06_gap_eV": 1.31, "r2scan_rvv10_gap_without_spin_orbit_coupling_eV": 1.02, "spin_orbit_coupling_included": true, "bare_ionisation_energy_eV": 5.2, "bare_electron_affinity_eV": 3.89}, "fit": "4 cells of GaAs(110) on 4 of HgCdO₂(11-1), with [1-1-2] along [1-10], in 92.1 Å² and 224 atoms; the film is strained by +3.0% and −0.9% in the plane and −0.1% along its normal", "values": {"valence_offset_eV": 1.41, "conduction_offset_eV": 0.86, "work_of_separation_J_per_m2": 0.78, "shortest_distance_across_A": 1.82, "interface_dipole_eV": 0.37, "alignment": "staggered (type II), with the lower conduction edge in HgCdO₂ and the higher valence edge in GaAs"}, "standard_errors": {}, "definitions": {"valence_offset_eV": "The film's valence edge less the substrate's.", "conduction_offset_eV": "The film's conduction edge less the substrate's.", "work_of_separation_J_per_m2": "The energy to part the interface into two relaxed slabs, with the film still strained.", "shortest_distance_across_A": "The shortest distance between an atom of the substrate and one of the film.", "interface_dipole_eV": "How far joining raises the film's levels against the substrate's, from where a common vacuum level puts them."}, "search": ["the learned potential PET-MAD, with D3's dispersion, relaxed 32 placings, and has a work of separation of 0.80 J/m² for this one", "HgCdO₂ ends, before relaxing and in one cell of its face, in O, HgCd at 0.6 Å, O at 1.1 Å, O at 2.8 Å", "GaAs ends, before relaxing and in one cell of its face, in GaAs, GaAs at 2.0 Å"], "other_endings": [], "bonding": "shortest distance across 1.82 Å (As–O, the film's atom first); contacts within 1.17 times their covalent radii and 0.7 Å of both atoms' shortest: As–O 1.1 per nm² at 1.82 Å, Ga–O 3.3 per nm² at 1.87–1.94 Å, As–Hg 1.1 per nm² at 2.93 Å, As–Cd 1.1 per nm² at 3.03 Å", "structure": {"cell_A": [[-6.944, 0.0, 0.0], [-2.782, -13.27, 0.0], [0.0, 0.0, 60.48]], "symbols": "O Hg Cd O O Hg Cd O O Hg Cd O O Hg Cd O O Hg Cd O O Hg Cd O O Hg Cd O O Hg Cd O O Hg Cd O O Hg Cd O O Hg Cd O O Hg Cd O O Hg Cd O O Hg Cd O O Hg Cd O O Hg Cd O O Hg Cd O O Hg Cd O O Hg Cd O O Hg Cd O O Hg Cd O O Hg Cd O O Hg Cd O O Hg Cd O O Hg Cd O O Hg Cd O O Hg Cd O O Hg Cd O O Hg Cd O O Hg Cd O O Hg Cd O O Hg Cd O Ga As Ga As Ga As Ga As Ga As Ga As Ga As Ga As Ga As Ga As Ga As Ga As Ga As Ga As Ga As Ga As Ga As Ga As Ga As Ga As Ga As Ga As Ga As Ga As Ga As Ga As Ga As Ga As Ga As Ga As Ga As Ga As Ga As Ga As Ga As Ga As Ga As Ga As Ga As Ga As Ga As Ga As Ga As Ga As Ga As Ga As Ga As Ga As", "substrate_atoms": 128, "positions_from_the_learned_potential_A": [[-4.76, -1.39, 7.79], [-4.56, -6.09, 8.16], [-6.48, -2.68, 8.28], [-4.72, -4.16, 8.59], [-6.47, -2.49, 10.56], [-6.65, -0.59, 11.03], [-4.74, -3.92, 10.95], [-6.48, -5.33, 11.49], [-4.74, -3.57, 13.23], [-4.91, -1.67, 13.79], [-6.47, -4.98, 13.79], [-4.73, -6.4, 14.36], [-6.46, -4.56, 16.06], [-6.63, -2.66, 16.62], [-4.73, -5.98, 16.62], [-6.8, -0.76, 17.19], [-4.72, -5.56, 18.89], [-4.89, -3.65, 19.46], [-6.8, -0.34, 19.46], [-5.06, -1.75, 20.02], [-6.45, -6.55, 21.73], [-6.62, -4.65, 22.29], [-5.05, -1.33, 22.29], [-6.79, -2.75, 22.85], [-4.95, -1.03, 24.62], [-4.81, -5.73, 25.2], [-6.72, -2.42, 25.06], [-4.87, -3.82, 25.78], [-6.56, -2.07, 27.27], [-6.5, -6.86, 27.9], [-4.92, -3.46, 27.93], [-2.62, -5.1, 28.95], [-1.28, -1.39, 7.79], [-8.03, -6.09, 8.16], [-3.01, -2.68, 8.28], [-1.25, -4.16, 8.59], [-3.0, -2.49, 10.56], [-3.17, -0.59, 11.03], [-1.27, -3.92, 10.95], [-3.0, -5.33, 11.49], [-1.26, -3.57, 13.23], [-1.43, -1.67, 13.79], [-3.0, -4.98, 13.79], [-8.2, -6.4, 14.36], [-2.99, -4.56, 16.06], [-3.16, -2.66, 16.62], [-1.25, -5.98, 16.62], [-3.33, -0.76, 17.19], [-1.25, -5.56, 18.89], [-1.42, -3.65, 19.46], [-3.33, -0.34, 19.46], [-1.59, -1.75, 20.02], [-2.97, -6.55, 21.73], [-3.14, -4.65, 22.29], [-1.58, -1.33, 22.29], [-3.32, -2.75, 22.85], [-1.56, -0.99, 24.67], [-1.45, -5.67, 25.3], [-3.23, -2.43, 25.04], [-1.59, -3.79, 25.97], [-3.37, -2.17, 28.81], [-2.79, -7.06, 28.29], [-1.21, -3.43, 28.15], [-6.22, -5.04, 28.87], [-4.41, -8.02, 7.79], [-4.22, -12.73, 8.16], [-6.13, -9.32, 8.28], [-4.38, -10.8, 8.59], [-6.13, -9.13, 10.56], [-6.3, -7.23, 11.03], [-4.39, -10.56, 10.95], [-6.13, -11.96, 11.49], [-4.39, -10.2, 13.23], [-4.56, -8.3, 13.79], [-6.13, -11.62, 13.79], [-4.39, -13.03, 14.36], [-6.12, -11.2, 16.06], [-6.29, -9.3, 16.62], [-4.38, -12.61, 16.62], [-6.46, -7.39, 17.19], [-4.37, -12.19, 18.89], [-4.54, -10.29, 19.46], [-6.45, -6.97, 19.46], [-4.72, -8.39, 20.02], [-6.1, -13.19, 21.73], [-6.27, -11.28, 22.29], [-4.71, -7.97, 22.29], [-6.44, -9.38, 22.85], [-4.76, -7.59, 24.62], [-4.55, -12.33, 25.1], [-6.53, -9.06, 25.05], [-4.7, -10.41, 25.53], [-6.63, -8.75, 27.3], [-3.57, -0.24, 28.16], [-4.89, -10.16, 27.77], [-3.54, -11.75, 28.72], [-7.88, -8.02, 7.79], [-7.69, -12.73, 8.16], [-2.66, -9.32, 8.28], [-7.85, -10.8, 8.59], [-2.65, -9.13, 10.56], [-2.83, -7.23, 11.03], [-7.86, -10.56, 10.95], [-2.66, -11.96, 11.49], [-7.86, -10.2, 13.23], [-8.03, -8.3, 13.79], [-2.65, -11.62, 13.79], [-7.86, -13.03, 14.36], [-2.65, -11.2, 16.06], [-2.82, -9.3, 16.62], [-7.85, -12.61, 16.62], [-2.99, -7.39, 17.19], [-7.85, -12.19, 18.89], [-8.02, -10.29, 19.46], [-2.98, -6.97, 19.46], [-8.19, -8.39, 20.02], [-9.57, -13.19, 21.73], [-2.8, -11.28, 22.29], [-8.18, -7.97, 22.29], [-2.97, -9.38, 22.85], [-8.24, -7.51, 24.62], [-8.0, -12.38, 25.07], [-3.01, -8.98, 25.09], [-8.33, -10.48, 25.53], [-3.0, -8.9, 27.56], [-0.15, -0.21, 27.81], [-8.24, -10.33, 27.77], [-6.51, -11.73, 27.38], [-1.66, -5.85, 52.04], [-6.44, -4.88, 52.69], [-5.46, -5.6, 50.55], [-3.13, -4.76, 50.46], [-1.97, -5.61, 48.46], [-6.58, -4.77, 48.49], [-5.45, -5.6, 46.48], [-3.12, -4.76, 46.48], [-1.98, -5.6, 44.48], [-6.59, -4.76, 44.48], [-5.45, -5.6, 42.49], [-3.12, -4.76, 42.49], [-1.98, -5.6, 40.49], [-6.59, -4.76, 40.49], [-5.45, -5.6, 38.49], [-3.12, -4.76, 38.49], [-1.98, -5.6, 36.5], [-6.59, -4.76, 36.5], [-5.46, -5.62, 34.51], [-3.14, -4.76, 34.49], [-1.95, -5.65, 32.54], [-6.63, -4.74, 32.53], [-5.57, -5.69, 30.59], [-3.26, -4.74, 30.66], [-4.09, -9.16, 52.04], [-1.93, -8.2, 52.69], [-7.89, -8.91, 50.55], [-5.56, -8.07, 50.46], [-4.4, -8.93, 48.46], [-2.06, -8.09, 48.49], [-7.88, -8.92, 46.48], [-5.55, -8.08, 46.48], [-4.41, -8.92, 44.48], [-2.08, -8.08, 44.48], [-7.88, -8.92, 42.49], [-5.55, -8.08, 42.49], [-4.41, -8.92, 40.49], [-2.08, -8.08, 40.49], [-7.88, -8.92, 38.49], [-5.55, -8.08, 38.49], [-4.41, -8.92, 36.5], [-2.08, -8.08, 36.5], [-7.87, -8.93, 34.53], [-5.55, -8.08, 34.51], [-4.42, -8.92, 32.51], [-2.08, -8.1, 32.52], [-7.55, -9.19, 30.96], [-5.41, -8.19, 30.38], [-6.52, -12.48, 52.04], [-4.36, -11.51, 52.69], [-3.38, -12.23, 50.55], [-7.99, -11.39, 50.46], [-6.83, -12.24, 48.46], [-4.5, -11.41, 48.49], [-3.37, -12.23, 46.48], [-7.99, -11.39, 46.48], [-6.84, -12.23, 44.48], [-4.51, -11.39, 44.48], [-3.37, -12.23, 42.49], [-7.99, -11.39, 42.49], [-6.84, -12.23, 40.49], [-4.51, -11.39, 40.49], [-3.37, -12.23, 38.49], [-7.99, -11.39, 38.49], [-6.84, -12.23, 36.5], [-4.51, -11.39, 36.5], [-3.37, -12.22, 34.49], [-7.98, -11.39, 34.51], [-6.81, -12.21, 32.53], [-4.49, -11.39, 32.47], [-3.22, -12.24, 30.55], [-7.82, -11.51, 30.41], [-6.17, -2.53, 52.04], [-4.01, -1.56, 52.69], [-3.03, -2.28, 50.55], [-0.7, -1.44, 50.46], [-6.48, -2.29, 48.46], [-4.14, -1.45, 48.49], [-3.02, -2.28, 46.48], [-0.69, -1.44, 46.48], [-6.49, -2.28, 44.48], [-4.16, -1.44, 44.48], [-3.02, -2.28, 42.49], [-0.69, -1.44, 42.49], [-6.49, -2.28, 40.49], [-4.16, -1.44, 40.49], [-3.02, -2.28, 38.49], [-0.69, -1.44, 38.49], [-6.49, -2.28, 36.5], [-4.16, -1.44, 36.5], [-3.03, -2.27, 34.5], [-0.71, -1.43, 34.52], [-6.54, -2.25, 32.52], [-4.22, -1.41, 32.52], [-2.91, -2.28, 30.68], [-0.61, -1.55, 30.46]], "relaxed_positions_A": [[-4.76, -1.39, 7.79], [-4.56, -6.09, 8.16], [-6.48, -2.68, 8.28], [-4.72, -4.16, 8.59], [-6.47, -2.49, 10.56], [-6.65, -0.59, 11.03], [-4.74, -3.92, 10.95], [-6.48, -5.33, 11.49], [-4.74, -3.57, 13.23], [-4.91, -1.67, 13.79], [-6.47, -4.98, 13.79], [-4.73, -6.4, 14.36], [-6.46, -4.56, 16.06], [-6.63, -2.66, 16.62], [-4.73, -5.98, 16.62], [-6.8, -0.76, 17.19], [-4.72, -5.56, 18.89], [-4.89, -3.65, 19.46], [-6.8, -0.34, 19.46], [-5.06, -1.75, 20.02], [-6.45, -6.55, 21.73], [-6.62, -4.65, 22.29], [-5.05, -1.33, 22.29], [-6.79, -2.75, 22.85], [-4.91, -1.06, 24.62], [-4.75, -5.72, 25.22], [-6.67, -2.43, 25.12], [-4.81, -3.82, 25.82], [-6.5, -2.12, 27.35], [-6.44, -6.83, 27.92], [-4.7, -3.48, 28.0], [-2.84, -4.58, 28.99], [-1.28, -1.39, 7.79], [-8.03, -6.09, 8.16], [-3.01, -2.68, 8.28], [-1.25, -4.16, 8.59], [-3.0, -2.49, 10.56], [-3.17, -0.59, 11.03], [-1.27, -3.92, 10.95], [-3.0, -5.33, 11.49], [-1.26, -3.57, 13.23], [-1.43, -1.67, 13.79], [-3.0, -4.98, 13.79], [-8.2, -6.4, 14.36], [-2.99, -4.56, 16.06], [-3.16, -2.66, 16.62], [-1.25, -5.98, 16.62], [-3.33, -0.76, 17.19], [-1.25, -5.56, 18.89], [-1.42, -3.65, 19.46], [-3.33, -0.34, 19.46], [-1.59, -1.75, 20.02], [-2.97, -6.55, 21.73], [-3.14, -4.65, 22.29], [-1.58, -1.33, 22.29], [-3.32, -2.75, 22.85], [-1.5, -1.03, 24.65], [-1.4, -5.65, 25.24], [-3.17, -2.44, 25.07], [-1.49, -3.75, 25.94], [-3.78, -1.85, 29.14], [-2.46, -6.92, 27.8], [-1.04, -3.59, 28.2], [-6.19, -4.98, 28.91], [-4.41, -8.02, 7.79], [-4.22, -12.73, 8.16], [-6.13, -9.32, 8.28], [-4.38, -10.8, 8.59], [-6.13, -9.13, 10.56], [-6.3, -7.23, 11.03], [-4.39, -10.56, 10.95], [-6.13, -11.96, 11.49], [-4.39, -10.2, 13.23], [-4.56, -8.3, 13.79], [-6.13, -11.62, 13.79], [-4.39, -13.03, 14.36], [-6.12, -11.2, 16.06], [-6.29, -9.3, 16.62], [-4.38, -12.61, 16.62], [-6.46, -7.39, 17.19], [-4.37, -12.19, 18.89], [-4.54, -10.29, 19.46], [-6.45, -6.97, 19.46], [-4.72, -8.39, 20.02], [-6.1, -13.19, 21.73], [-6.27, -11.28, 22.29], [-4.71, -7.97, 22.29], [-6.44, -9.38, 22.85], [-4.74, -7.57, 24.57], [-4.53, -12.37, 25.04], [-6.51, -9.03, 25.03], [-4.73, -10.44, 25.38], [-6.54, -8.71, 27.24], [-3.76, -0.04, 28.32], [-4.86, -10.2, 27.69], [-3.86, -11.94, 28.81], [-7.88, -8.02, 7.79], [-7.69, -12.73, 8.16], [-2.66, -9.32, 8.28], [-7.85, -10.8, 8.59], [-2.65, -9.13, 10.56], [-2.83, -7.23, 11.03], [-7.86, -10.56, 10.95], [-2.66, -11.96, 11.49], [-7.86, -10.2, 13.23], [-8.03, -8.3, 13.79], [-2.65, -11.62, 13.79], [-7.86, -13.03, 14.36], [-2.65, -11.2, 16.06], [-2.82, -9.3, 16.62], [-7.85, -12.61, 16.62], [-2.99, -7.39, 17.19], [-7.85, -12.19, 18.89], [-8.02, -10.29, 19.46], [-2.98, -6.97, 19.46], [-8.19, -8.39, 20.02], [-9.57, -13.19, 21.73], [-2.8, -11.28, 22.29], [-8.18, -7.97, 22.29], [-2.97, -9.38, 22.85], [-8.23, -7.51, 24.54], [-7.95, -12.4, 25.02], [-3.01, -8.99, 25.12], [-8.28, -10.48, 25.34], [-3.03, -9.09, 27.46], [-0.25, -0.33, 27.93], [-8.21, -10.25, 27.65], [-6.56, -11.64, 27.29], [-1.74, -5.73, 52.12], [-6.53, -4.76, 52.77], [-5.54, -5.48, 50.62], [-3.21, -4.64, 50.54], [-2.05, -5.49, 48.54], [-6.66, -4.66, 48.56], [-5.53, -5.48, 46.56], [-3.2, -4.64, 46.56], [-2.06, -5.48, 44.56], [-6.68, -4.64, 44.56], [-5.53, -5.48, 42.56], [-3.2, -4.64, 42.56], [-2.06, -5.48, 40.57], [-6.68, -4.64, 40.57], [-5.53, -5.48, 38.57], [-3.2, -4.64, 38.57], [-2.06, -5.48, 36.57], [-6.68, -4.64, 36.57], [-5.52, -5.51, 34.59], [-3.2, -4.65, 34.54], [-2.01, -5.52, 32.56], [-6.67, -4.66, 32.6], [-5.57, -5.59, 30.64], [-3.33, -4.52, 30.74], [-4.17, -9.05, 52.12], [-2.01, -8.08, 52.77], [-7.97, -8.8, 50.62], [-5.64, -7.96, 50.54], [-4.48, -8.81, 48.54], [-2.15, -7.98, 48.56], [-7.96, -8.8, 46.56], [-5.64, -7.96, 46.56], [-4.49, -8.8, 44.56], [-2.16, -7.96, 44.56], [-7.96, -8.8, 42.56], [-5.64, -7.96, 42.56], [-4.49, -8.8, 40.57], [-2.16, -7.96, 40.57], [-7.96, -8.8, 38.57], [-5.64, -7.96, 38.57], [-4.49, -8.8, 36.57], [-2.16, -7.96, 36.57], [-7.95, -8.81, 34.61], [-5.62, -7.98, 34.57], [-4.5, -8.83, 32.56], [-2.17, -7.97, 32.59], [-7.64, -9.03, 31.01], [-5.47, -8.09, 30.43], [-6.6, -12.37, 52.12], [-4.45, -11.4, 52.77], [-3.46, -12.12, 50.62], [-8.08, -11.28, 50.54], [-6.91, -12.13, 48.54], [-4.58, -11.29, 48.56], [-3.45, -12.12, 46.56], [-8.07, -11.28, 46.56], [-6.92, -12.12, 44.56], [-4.6, -11.28, 44.56], [-3.45, -12.12, 42.56], [-8.07, -11.28, 42.56], [-6.92, -12.12, 40.57], [-4.6, -11.28, 40.57], [-3.45, -12.12, 38.57], [-8.07, -11.28, 38.57], [-6.92, -12.12, 36.57], [-4.6, -11.28, 36.57], [-3.46, -12.12, 34.56], [-8.08, -11.26, 34.59], [-6.94, -12.06, 32.58], [-4.59, -11.3, 32.53], [-3.35, -12.22, 30.62], [-7.97, -11.36, 30.46], [-6.25, -2.42, 52.12], [-4.09, -1.45, 52.77], [-3.11, -2.16, 50.62], [-0.78, -1.33, 50.54], [-6.56, -2.18, 48.54], [-4.23, -1.34, 48.56], [-3.1, -2.17, 46.56], [-0.77, -1.33, 46.56], [-6.57, -2.17, 44.56], [-4.24, -1.33, 44.56], [-3.1, -2.17, 42.56], [-0.77, -1.33, 42.56], [-6.57, -2.17, 40.57], [-4.24, -1.33, 40.57], [-3.1, -2.17, 38.57], [-0.77, -1.33, 38.57], [-6.57, -2.17, 36.57], [-4.24, -1.33, 36.57], [-3.1, -2.16, 34.59], [-0.79, -1.32, 34.6], [-6.6, -2.18, 32.62], [-4.32, -1.25, 32.69], [-3.04, -2.08, 30.85], [-0.71, -1.48, 30.59]], "largest_force_eV_per_A": 0.046}, "notes_on_the_results": {"warnings": ["The joined cell has rearranged, moving an atom of O in HgCdO₂ by 1.8 Å, and another search could end elsewhere.", "The crystals have begun to react or mix, and the values include that. These atoms have lost at least half of their shortest bonds to their own crystal, and are bonded to the other: 1 O of HgCdO₂ (from Hg to As)."]}, "run_times": ["structure search with the learned potential PET-MAD and D3 (224 atoms): 423 s on 16 vCPUs (Intel Xeon).", "r²SCAN+rVV10 potentials and edges of a bulk crystal in our DFT code, 2 runs (2 to 4 atoms): 4 to 9 s each on 16 vCPUs (AMD EPYC, Intel Xeon).", "HSE06 band edges of a bulk crystal in our DFT code, 2 runs (2 to 4 atoms): 6 to 11 s each on 16 vCPUs (AMD EPYC, Intel Xeon).", "r²SCAN+rVV10 relaxation of a slab in our DFT code (224 atoms): 2,315 s on 60 vCPUs (Intel Xeon).", "r²SCAN+rVV10 single point of a slab in our DFT code (224 atoms): 302 s on 60 vCPUs (Intel Xeon).", "r²SCAN+rVV10 relaxation of a slab in our DFT code, 2 runs (96 to 128 atoms): 262 to 324 s each on 16 vCPUs (Intel Xeon).", "r²SCAN+rVV10 single point of a slab in our DFT code, 2 runs (96 to 128 atoms): 212 to 229 s each on 16 vCPUs (Intel Xeon)."]}